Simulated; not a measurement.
{"title": "Ordered monolayers of R–SH (R = ethyl) on bare Pt(111)", "method": "Plane-wave PAW DFT in VASP 6.6.1, at 0 K with no vibrations. rev-vdW-DF2 relaxed the structures, and r²SCAN+rVV10, optB88-vdW and BEEF-vdW are single points on those. The three vdW-DFs use VASP's recommended PAW datasets at 500 eV, and r²SCAN+rVV10 harder ones at 600 eV. The single points have real-space projectors, a dipole correction and on a metal a finer mesh of k-points than the relaxations. Smearing is Gaussian, of 0.15 eV on a metal and otherwise 0.03, and energies are extrapolated to none. At each density, rigid molecules with extended chains were packed from random starts, the learned potential PET-MAD-S with D3 relaxed and varied the best of those, and DFT relaxed the lowest few. The free molecule is the lowest of up to four conformers, with its chain extended.", "known_errors": "This kind of calculation missed our marks against measured monolayers, each of which was compared at its measured density, or else at the one with the lowest energy per molecule. For 33 layers the change of work function was off by 0.5 to 0.6 eV (69 to 87%, by the functional), mostly too negative, which is about as poor as guessing one value. Only 8 of those were measured from a clean face, and there rev-vdW-DF2 was off by 0.4 eV (56%). The tilts of 22 were off by 23° (109%), mostly too large. The thicknesses of 13 were off by 18%, and the densities of 18 by 19%, both mostly too small. The energies are unchecked. A second, harder search of 55 random layers found a packing over 0.1 eV lower for 3 of them, by up to 0.3 eV (16%). It moved their changes of work function, which depend strongly on the packing, by about 0.14 eV (12%) on average, and by up to 1.6 eV. Finer k-points moved 16 layers' energies by at most 0.02 eV (0.3% on average). The layer is a perfect crystal with at most three molecules in its cell, on a flat face. So small a cell can space the heads unevenly, which overstates a layer's crowding. A real layer has disordered chains, domains and pinholes, and may rebuild the face, as thiolates do on Cu, Ag and Au by binding adatoms. The search started from the stated form of the head, with acidic protons free to move, so another form may be lower. No barrier to forming the layer, or to its falling apart, was calculated. The energies leave out the entropy that a gas loses on binding, and any solvent, so they don't by themselves say which density forms. ", "face": {"name": "bare Pt(111)", "made": "The slab was cut from the bulk crystal, with 4 atomic layers. The lowest 2 are held at the bulk's places. It keeps the lattice constants of r²SCAN+rVV10, and was relaxed again in each layer's own cell."}, "molecule": {"formula": "C₂H₆S", "smiles": "SCC", "R": "ethyl"}, "equation": "R–SH → RS* + ½ H₂", "notation": "* marks what is on the face, and a negative energy is downhill from the clean face and the gas. A tilt is from the face's normal, and the thickness runs from the clean face's highest atom to each molecule's highest, both other than H, and is averaged over the cell's molecules. The change of work function is that of the vacuum level over the face, against that under the slab.", "layers": [{"molecules_per_nm²": 5.0, "area_per_molecule_Å²": 20.0, "molecules_in_the_cell": 1, "k_points": "10×10", "energy_of_the_equation_per_molecule_eV": {"rev-vdW-DF2": -1.57, "r²SCAN+rVV10": -1.72, "optB88-vdW": -1.55, "BEEF-vdW": -1.08}, "energy_per_area_in_rev-vdW-DF2_eV_per_nm²": -7.9, "change_of_work_function_eV": {"rev-vdW-DF2": -2.37, "r²SCAN+rVV10": -2.36, "optB88-vdW": -2.35, "BEEF-vdW": -2.19}, "work_function_of_the_clean_slab_eV": {"rev-vdW-DF2": 5.99, "r²SCAN+rVV10": 5.84, "optB88-vdW": 6.01, "BEEF-vdW": 5.92}, "thickness_Å": 4.1, "each_molecule's_bonds_to_the_face_Å": ["S–Pt 2.31, S–Pt 2.31"], "packings_relaxed_with_the_potential": 49, "DFT's_other_packings_above_it_eV_per_molecule": [0.02, 0.03]}, {"molecules_per_nm²": 4.28, "area_per_molecule_Å²": 23.4, "molecules_in_the_cell": 2, "k_points": "4×9", "energy_of_the_equation_per_molecule_eV": {"rev-vdW-DF2": -1.63, "r²SCAN+rVV10": -1.78, "optB88-vdW": -1.59, "BEEF-vdW": -1.13}, "energy_per_area_in_rev-vdW-DF2_eV_per_nm²": -7.0, "change_of_work_function_eV": {"rev-vdW-DF2": -2.27, "r²SCAN+rVV10": -2.26, "optB88-vdW": -2.23, "BEEF-vdW": -2.08}, "work_function_of_the_clean_slab_eV": {"rev-vdW-DF2": 5.99, "r²SCAN+rVV10": 5.84, "optB88-vdW": 5.99, "BEEF-vdW": 5.92}, "thickness_Å": 3.9, "each_molecule's_bonds_to_the_face_Å": ["S–Pt 2.31, S–Pt 2.32, S–Pt 2.88", "S–Pt 2.31, S–Pt 2.31"], "packings_relaxed_with_the_potential": 63, "DFT's_other_packings_above_it_eV_per_molecule": [0.01, 0.06]}, {"molecules_per_nm²": 3.75, "area_per_molecule_Å²": 26.7, "molecules_in_the_cell": 1, "k_points": "9×9", "energy_of_the_equation_per_molecule_eV": {"rev-vdW-DF2": -1.65, "r²SCAN+rVV10": -1.81, "optB88-vdW": -1.61, "BEEF-vdW": -1.15}, "energy_per_area_in_rev-vdW-DF2_eV_per_nm²": -6.2, "change_of_work_function_eV": {"rev-vdW-DF2": -2.1, "r²SCAN+rVV10": -2.09, "optB88-vdW": -2.07, "BEEF-vdW": -1.93}, "work_function_of_the_clean_slab_eV": {"rev-vdW-DF2": 5.97, "r²SCAN+rVV10": 5.82, "optB88-vdW": 5.98, "BEEF-vdW": 5.91}, "thickness_Å": 3.7, "each_molecule's_bonds_to_the_face_Å": ["S–Pt 2.32, S–Pt 2.32, S–Pt 2.91"], "packings_relaxed_with_the_potential": 52, "DFT's_other_packings_above_it_eV_per_molecule": [0.03, 0.04]}], "between_the_densities": {"molecules_per_nm²_with_the_lowest_energy_per_molecule": {"rev-vdW-DF2": 3.75, "r²SCAN+rVV10": 3.75, "optB88-vdW": 3.75, "BEEF-vdW": 3.75}, "one_density_is_within_0.05_eV_of_the_lowest_in_every_method": true, "energy_of_each_added_molecule_eV": {"from 3.75 to 4.28 per nm²": {"rev-vdW-DF2": -1.4, "r²SCAN+rVV10": -1.6, "optB88-vdW": -1.5, "BEEF-vdW": -1.0}, "from 4.28 to 5.00 per nm²": {"rev-vdW-DF2": -1.3, "r²SCAN+rVV10": -1.4, "optB88-vdW": -1.3, "BEEF-vdW": -0.8}}, "note": "An added molecule's energy is a small difference between two layers, which magnifies their errors several times."}, "structure_of_one_layer": {"molecules_per_nm²": 5.0, "cell_Å": [[-4.163, 2.404, 0.0], [0.0, -4.807, 0.0], [0.0, 0.0, 30.0]], "atoms_Å": ["Pt -1.39 -0.80 1.00 held", "Pt 0.00 -1.60 3.27 held", "Pt -2.82 0.03 5.57", "Pt -1.39 -0.64 7.74", "Pt -2.78 1.60 1.00 held", "Pt -1.39 0.80 3.27 held", "Pt -4.12 2.43 5.57", "Pt -2.82 -3.00 7.98", "Pt 0.00 -3.21 1.00 held", "Pt -2.78 -1.60 3.27 held", "Pt -1.39 -2.39 5.54", "Pt -4.13 -0.60 7.98", "S -1.39 1.50 9.78", "C -1.33 2.94 10.93", "C -2.49 2.86 11.91", "H -0.35 2.85 11.43", "H -1.34 3.87 10.35", "H -3.45 2.91 11.38", "H -2.44 3.71 12.62", "H -2.46 1.93 12.50"]}, "run_times": ["rev-vdW-DF2 relaxation of a molecule in VASP, with the learned potential PET-MAD-S choosing the steps, 3 runs (2 to 9 atoms): 160 to 535 s each on 8 vCPUs (AMD EPYC, Intel Xeon).", "single points of a molecule in VASP, in rev-vdW-DF2, optB88-vdW, BEEF-vdW, 2 runs (2 to 9 atoms): 206 to 409 s each on 8 vCPUs (AMD EPYC).", "single points of a molecule in VASP, in r²SCAN+rVV10, 2 runs (2 to 9 atoms): 183 to 461 s each on 8 vCPUs (AMD EPYC).", "search over packings with the learned potential PET-MAD-S and D3, 2 runs (20 to 24 atoms): 93 to 133 s each on 16 vCPUs (Intel Xeon).", "rev-vdW-DF2 relaxation in VASP, with the learned potential PET-MAD-S choosing the steps, 16 runs (12 to 44 atoms): 624 to 2,303 s each on 16 vCPUs (AMD EPYC, Intel Xeon).", "single points in VASP, in rev-vdW-DF2, optB88-vdW, BEEF-vdW, 8 runs (12 to 44 atoms): 1,152 to 3,346 s each on 16 vCPUs (AMD EPYC, Intel Xeon).", "single points in VASP, in r²SCAN+rVV10, 6 runs (12 to 44 atoms): 1,661 to 4,349 s each on 32 vCPUs (AMD EPYC).", "single points in VASP, in rev-vdW-DF2, with spin, 3 runs (20 to 44 atoms): 643 to 1,305 s each on 16 vCPUs (AMD EPYC, Intel Xeon).", "search over packings with the learned potential PET-MAD-S and D3 (44 atoms): 228 s on 32 vCPUs (Intel Xeon)."]}